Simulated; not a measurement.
{"series": "Selective deposition: MoCl₅ [molybdenum pentachloride] on a layer of PhNMe₂ [N,N-dimethylaniline] on each surface", "what_changes": "the surface", "about": "These values are gathered from the members' own records, and the series may have further members that aren't given here. A pair of members is compared in the methods that have both. The methods disagree on it if two put it in opposite orders, each by more than any stated margin, and it's otherwise too close to tell if one is within that margin. Signs are counted likewise. A percentage is null where the mean size is within the margin. Agreement between methods doesn't show that they're right.", "quantities": [{"quantity": "the whole precursor's adsorption energy on the full layer, in eV", "methods_and_checks": ["Plane-wave PAW DFT on slabs in the DFT code. Learned potentials proposed the structures, r²SCAN+rVV10 converged them, and any other method is a single point on those. Energies have no zero-point terms. Each member has the fastest of its searched reactions, by transition-state theory at 250 °C and 10 Pa, so the sort can change along the series. A product can fall back until its by-product leaves, or until a further step uses it up, which is assumed to take a second. An H atom that splits off an arriving molecule on a metal is assumed not to return. The layer is one packing in a small periodic cell, on an ideal slab, and a missing molecule repeats in every cell. A real layer has a range of gaps, and boundaries and dirt, and can spread aside to make room. A co-reactant can also change it, as by hydrolysing a silane's remaining ligands. So these numbers don't say whether a real film grows. No barrier in a layer has been checked against a measurement. Forty cases on layers were searched again, from another seed and with twice the effort. In r²SCAN+rVV10, 76 bound states moved by 0.06 eV on average (5% of the binding), and three were lower by 0.2 to 0.9 eV. 126 reactions' tops moved by 0.15 eV (13% of their mean distance from the gas's level): 12 were lower by 0.2 to 1.3 eV, and 14 higher by 0.2 to 1.0. So the fastest rate at 250 °C moved over a hundredfold on 17 of 75 faces. Both searches share their potentials and their rules for sites, and can miss the same path. These are calculated steps on ideal slabs, and no forecast of whether or where a film grows, even where the methods agree. A rule that we built on such steps called 22 of 50 published cases of selective deposition rightly (44%), where always saying “no selectivity” gets 25."], "members": [{"member": "bare Mo(110)", "r²SCAN+rVV10": -3.25, "rev-vdW-DF2": -2.36, "optB88-vdW": -2.56}, {"member": "bare W(110)", "note": "It's held by a transfer of charge, with no bond, and so this depends on its coverage.", "r²SCAN+rVV10": -2.79, "rev-vdW-DF2": -2.22, "optB88-vdW": -2.51}], "agreement": {"margin": 0.1, "all methods": {"on_each_member's_sign": {"agree": 2, "disagree": 0}, "on_each_pair's_order": {"agree": 0, "disagree": 0, "too_close_to_tell": 1}}, "rev-vdW-DF2 against r²SCAN+rVV10": {"on_each_member's_sign": {"agree": 2, "disagree": 0}, "on_each_pair's_order": {"agree": 1, "disagree": 0}, "mean_difference": 0.73, "mean_absolute_difference_as_percent_of_the_mean_size": 24.2, "mean_absolute_difference_in_changes_between_members_as_percent_of_their_mean_size": 69.6}, "optB88-vdW against r²SCAN+rVV10": {"on_each_member's_sign": {"agree": 2, "disagree": 0}, "on_each_pair's_order": {"agree": 0, "disagree": 0, "too_close_to_tell": 1}, "mean_difference": 0.485, "mean_absolute_difference_as_percent_of_the_mean_size": 16.1, "mean_absolute_difference_in_changes_between_members_as_percent_of_their_mean_size": 89.1}}}, {"quantity": "the whole precursor's adsorption energy on the layer with one molecule missing, in eV", "methods_and_checks": ["Plane-wave PAW DFT on slabs in the DFT code. Learned potentials proposed the structures, r²SCAN+rVV10 converged them, and any other method is a single point on those. Energies have no zero-point terms. Each member has the fastest of its searched reactions, by transition-state theory at 250 °C and 10 Pa, so the sort can change along the series. A product can fall back until its by-product leaves, or until a further step uses it up, which is assumed to take a second. An H atom that splits off an arriving molecule on a metal is assumed not to return. The layer is one packing in a small periodic cell, on an ideal slab, and a missing molecule repeats in every cell. A real layer has a range of gaps, and boundaries and dirt, and can spread aside to make room. A co-reactant can also change it, as by hydrolysing a silane's remaining ligands. So these numbers don't say whether a real film grows. No barrier in a layer has been checked against a measurement. Forty cases on layers were searched again, from another seed and with twice the effort. In r²SCAN+rVV10, 76 bound states moved by 0.06 eV on average (5% of the binding), and three were lower by 0.2 to 0.9 eV. 126 reactions' tops moved by 0.15 eV (13% of their mean distance from the gas's level): 12 were lower by 0.2 to 1.3 eV, and 14 higher by 0.2 to 1.0. So the fastest rate at 250 °C moved over a hundredfold on 17 of 75 faces. Both searches share their potentials and their rules for sites, and can miss the same path. These are calculated steps on ideal slabs, and no forecast of whether or where a film grows, even where the methods agree. A rule that we built on such steps called 22 of 50 published cases of selective deposition rightly (44%), where always saying “no selectivity” gets 25."], "members": [{"member": "bare Mo(110)", "r²SCAN+rVV10": -6.77, "rev-vdW-DF2": -6.14, "optB88-vdW": -6.14}, {"member": "bare W(110)", "r²SCAN+rVV10": -6.84, "rev-vdW-DF2": -6.26, "optB88-vdW": -6.27}], "agreement": {"margin": 0.1, "all methods": {"on_each_member's_sign": {"agree": 2, "disagree": 0}, "on_each_pair's_order": {"agree": 0, "disagree": 0, "too_close_to_tell": 1}}, "rev-vdW-DF2 against r²SCAN+rVV10": {"on_each_member's_sign": {"agree": 2, "disagree": 0}, "on_each_pair's_order": {"agree": 0, "disagree": 0, "too_close_to_tell": 1}, "mean_difference": 0.605, "mean_absolute_difference_as_percent_of_the_mean_size": 8.9, "mean_absolute_difference_in_changes_between_members_as_percent_of_their_mean_size": null}, "optB88-vdW against r²SCAN+rVV10": {"on_each_member's_sign": {"agree": 2, "disagree": 0}, "on_each_pair's_order": {"agree": 0, "disagree": 0, "too_close_to_tell": 1}, "mean_difference": 0.6, "mean_absolute_difference_as_percent_of_the_mean_size": 8.8, "mean_absolute_difference_in_changes_between_members_as_percent_of_their_mean_size": null}}}]}